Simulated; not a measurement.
{"property": "nucleation of a metal on a surface: a small cluster, flat against heaped", "metal": "Rh", "atoms": 2, "substrate": "graphene", "series": ["Rh clusters on graphene, by the number of atoms", "Clusters of 2 atoms on graphene, by the metal", "Clusters of 2 Rh atoms, by the substrate"], "slab": "It's one free-standing layer. Its cell has 50 atoms.", "method": "Plane-wave PAW DFT in our DFT code, with a dipole correction, a 4×4 k-mesh and 0.05 eV of Gaussian smearing, from which the energies are extrapolated to none. r²SCAN+rVV10 (cutoff 450 eV) chose the structures. PBEsol (420 eV) and rev-vdW-DF2 (420 eV) relaxed those again wherever they give a value, with no wider search. Each of these has its own lattice constant. In our DFT code each final energy had a search for lower electronic states with collinear spins, which doesn't try every magnetic order. There is no spin–orbit, zero-point or thermal term, and no vibrations were calculated. The free atom is in each method's lowest state, which needn't be the real atom's.", "search": "The learned potentials PET-MAD-S v1.6.0 and PET-OMat-S v1.0.0 (with D3) and a third one relaxed 350 random, grown and altered starts, and any that split or came within 4.3 Å of its periodic image was dropped. r²SCAN+rVV10 at 450 eV on a 2×2 k-mesh shifted off Γ began to relax 14 of their low structures, and went on with 8, of which 4 had the full settings. A potential also chose some of the relaxations' steps, but every structure here ends on DFT's own forces (at most 0.06 eV/Å, or 0.08 in the other relaxed methods).", "definitions": "A cluster is heaped if an atom sits on top of others, or stands over 1.2 Å above one and clearly further from the slab, so an upright one counts. Any other is called flat, and can be tilted, puckered or even three-dimensional. Either may be a saddle. One under which a bond of the slab has parted counts apart, as reacted. Reactions, alloying and defects weren't searched for. But for their difference, the energies are of the lower of flat and heaped, and a positive binding is a gain.", "known_errors": "This method missed our own marks against measurements. In r²SCAN+rVV10, dimers' binding on metals had a median error of 47% (0.09 eV; always guessing the measured median gives 34%), too strong in 6 of 14, with the right sign in 10 of 11 changes over 0.1 eV. Lone atoms' binding, nearly all on metals, had a median error of 26% (0.53 eV; always guessing the measured median gives 15%), too strong in 21 of 26, with the right sign in 48 of 62 changes over 0.1 eV. Whether the flat cluster of six is the lower gave the observed wetting in 50 of 59 pairs, and wrongly said 'wets' in 9 and 'does not wet' in 0, while guessing that metals alone are wetted gets 50. No nitride, silica or passivated face was among these. A search of twice the effort from another seed, on 25 random pairs of this sort, ended over 0.1 eV lower for 8 of 129 structures and as much higher for 1 (by at most 1.2 eV, or 11% of that one's binding against free atoms). It found 6 forms that the first hadn't, and missed 3. With a denser mesh (and a metal one layer thicker) or a wider sheet, the binding per atom of 12 clusters of four against free atoms moved by at most 0.09 eV (2%). Heaped less flat moved by at most 0.11 eV (10% of its mean size), but for one case whose new search missed the lowest heap, by 2.0 eV.", "energies_eV": {"heaped less flat, for the whole cluster (positive if flat is lower)": {"r²SCAN+rVV10": 0.54, "PBEsol": 0.85, "rev-vdW-DF2": 0.7}, "binding per atom, against lone adatoms": {"r²SCAN+rVV10": 0.7, "PBEsol": 0.57, "rev-vdW-DF2": 0.63}, "binding of the last atom, against a lone adatom": {"r²SCAN+rVV10": 1.4, "PBEsol": 1.13, "rev-vdW-DF2": 1.27}, "energy per atom over the bulk metal": {"r²SCAN+rVV10": 3.69, "PBEsol": 3.77, "rev-vdW-DF2": 3.59}, "binding per atom, against free atoms": {"r²SCAN+rVV10": 2.1, "PBEsol": 2.91, "rev-vdW-DF2": 2.52}}, "agreement_on_the_sign": {"heaped less flat, for the whole cluster (positive if flat is lower)": "all 3 methods agree", "binding per atom, against lone adatoms": "all 3 methods agree"}, "structures_in_r²SCAN+rVV10": {"surface_cell_ang": [[12.27, 0.0], [6.14, 10.63]], "flat": {"shape": "a line", "raised_atoms": 0, "distances_between_neighbours_ang": [2.48], "each_atom's_nearest_in_the_slab_ang": ["C 2.04, C 2.32", "C 2.04, C 2.33"], "heights_over_the_clean_slab's_highest_atom_but_H_ang": [2.07, 2.07], "largest_move_of_a_slab_atom_but_H_ang": 0.1, "bader_charge_e": 0.4, "atoms'_Hirshfeld_moments_muB": [0.9, 0.9], "moment_of_the_cell_muB": 2.0, "work_function_eV": 3.62, "binding_within_the_cluster_lifted_off_and_frozen_eV": 2.19, "binding_of_that_frozen_cluster_to_the_slab_eV": 2.01, "distance_to_its_periodic_image_ang": 10.2, "atoms_from_its_middle_ang": ["Rh 1.07 0.63 0.00", "Rh -1.07 -0.63 0.00"], "nearest_slab_atoms_ang": ["C -0.60 -0.39 -1.98", "C 0.65 0.33 -1.97", "C 0.64 1.76 -1.98", "C -1.84 0.33 -1.99", "C -0.60 -1.82 -1.99", "C 1.88 -0.40 -1.99", "C 1.87 2.46 -2.05", "C -3.07 -0.39 -2.05", "C -1.83 -2.53 -2.05", "C 3.11 0.32 -2.06", "C -3.06 -1.81 -2.08", "C 3.10 1.74 -2.08", "C -0.60 2.46 -2.04", "C -1.83 1.75 -2.04", "C 0.64 -2.53 -2.04", "C 1.87 -1.82 -2.05"]}, "heaped": {"shape": "a line", "raised_atoms": 1, "distances_between_neighbours_ang": [2.36], "each_atom's_nearest_in_the_slab_ang": ["C 3.99", "C 2.26, C 2.27, C 2.37, C 2.38, C 2.48, C 2.48"], "heights_over_the_clean_slab's_highest_atom_but_H_ang": [3.94, 1.89], "largest_move_of_a_slab_atom_but_H_ang": 0.02, "bader_charge_e": 0.18, "atoms'_Hirshfeld_moments_muB": [2.5, 1.3], "moment_of_the_cell_muB": 4.0, "work_function_eV": 4.26, "binding_within_the_cluster_lifted_off_and_frozen_eV": 2.34, "binding_of_that_frozen_cluster_to_the_slab_eV": 1.32, "distance_to_its_periodic_image_ang": 11.3, "atoms_from_its_middle_ang": ["Rh -0.28 0.52 1.02", "Rh 0.28 -0.52 -1.02"], "nearest_slab_atoms_ang": ["C 0.37 0.73 -2.91", "C -0.87 0.01 -2.91", "C 1.61 0.01 -2.91", "C -0.87 -1.41 -2.91", "C 1.60 -1.41 -2.92", "C 0.37 -2.13 -2.92", "C 0.37 2.15 -2.91", "C -2.10 0.73 -2.91"]}}, "lone_adatom": {"binding_against_the_free_atom_eV": {"r²SCAN+rVV10": 1.4, "PBEsol": 2.34, "rev-vdW-DF2": 1.89}, "in_r²SCAN+rVV10": {"each_atom's_nearest_in_the_slab_ang": ["C 2.28, C 2.29, C 2.29, C 2.29, C 2.31, C 2.31"], "heights_over_the_clean_slab's_highest_atom_but_H_ang": [1.8], "largest_move_of_a_slab_atom_but_H_ang": 0.02, "bader_charge_e": 0.33, "atoms'_Hirshfeld_moments_muB": [0.9], "moment_of_the_cell_muB": 1.0, "work_function_eV": 3.8}}, "free_atom's_unpaired_electrons": {"r²SCAN+rVV10": 3.0, "PBEsol": 3.0, "rev-vdW-DF2": 3.0, "r²SCAN+rVV10 in VASP": 3.0}, "bulk_metal_cohesive_energy_eV": {"r²SCAN+rVV10": 5.79, "PBEsol": 6.68, "rev-vdW-DF2": 6.11}, "clean_slab_in_r²SCAN+rVV10": {"work_function_eV": 4.27}, "run_times": ["relaxations with a learned potential, and not DFT, 5 runs (51 to 52 atoms): 1 to 8 s each on one shared H100.", "search for a cluster's structures on the learned potential PET-MAD-S v1.6.0, 2 runs (51 to 52 atoms): 81 to 223 s each on 8 vCPUs (AMD EPYC).", "search for a cluster's structures on the learned potential PET-OMat-S v1.0.0, 2 runs (51 to 52 atoms): 127 to 308 s each on 8 vCPUs (AMD EPYC).", "r²SCAN+rVV10 points of a first look at a cluster, in our DFT code, 6 runs (51 to 52 atoms): 60 to 160 s each on 8 vCPUs (AMD EPYC).", "r²SCAN+rVV10 points of a first look at a cluster (first steps chosen on PET-MAD-S v1.6.0, corrected to them), in our DFT code, 5 runs (51 to 52 atoms): 76 to 362 s each on 8 vCPUs (AMD EPYC, Intel Xeon).", "r²SCAN+rVV10 points of a first look at a cluster (first steps chosen on PET-OMat-S v1.0.0, corrected to them), in our DFT code, 10 runs (51 to 52 atoms): 84 to 806 s each on 8 vCPUs (AMD EPYC, Intel Xeon).", "r²SCAN+rVV10 points that relax a cluster, in our DFT code, 5 runs (51 to 52 atoms): 27 to 165 s each on 8 vCPUs (AMD EPYC, Intel Xeon).", "r²SCAN+rVV10 points that relax a cluster (first steps chosen on PET-OMat-S v1.0.0, corrected to them), in our DFT code, 6 runs (51 to 52 atoms): 331 to 1,204 s each on 8 vCPUs (AMD EPYC, Intel Xeon).", "r²SCAN+rVV10 points that relax a cluster, with the search for lower states, in our DFT code, 3 runs (51 to 52 atoms): 202 to 681 s each on 16 vCPUs (AMD EPYC, Intel Xeon).", "r²SCAN+rVV10 points that relax a cluster, with the search for lower states (first steps chosen on PET-OMat-S v1.0.0, corrected to them), in our DFT code, 2 runs (52 atoms): 809 to 833 s each on 16 vCPUs (AMD EPYC).", "PBEsol points that relax a cluster, with the search for lower states, in our DFT code, 2 runs (51 to 52 atoms): 127 to 430 s each on 16 vCPUs (Intel Xeon).", "rev-vdW-DF2 points that relax a cluster, with the search for lower states, in our DFT code, 2 runs (51 to 52 atoms): 99 to 241 s each on 16 vCPUs (AMD EPYC, Intel Xeon).", "r²SCAN+rVV10 single points of a cluster lifted off its slab, with the search for lower states, in our DFT code, 2 runs (2 atoms): 188 to 253 s each on 8 vCPUs (AMD EPYC).", "PBEsol points that relax a cluster, with the search for lower states (first steps chosen on PET-OMat-S v1.0.0, corrected to them), in our DFT code (52 atoms): 325 s on 16 vCPUs (AMD EPYC).", "rev-vdW-DF2 points that relax a cluster, with the search for lower states (first steps chosen on PET-OMat-S v1.0.0, corrected to them), in our DFT code (52 atoms): 720 s on 16 vCPUs (Intel Xeon).", "r²SCAN+rVV10 scan of a sheet's lattice constant in our DFT code (2 atoms): 6 s on 8 vCPUs (AMD EPYC).", "r²SCAN+rVV10 relaxation of a clean slab in our DFT code (50 atoms): 83 s on 16 vCPUs (AMD EPYC).", "test of whether clusters break a slab's bonds, on the learned potential PET-MAD-S v1.6.0 (54 atoms): 117 s on 4 vCPUs (AMD EPYC).", "test of whether clusters break a slab's bonds, on the learned potential PET-OMat-S v1.0.0 (54 atoms): 74 s on 4 vCPUs (AMD EPYC).", "r²SCAN+rVV10 points that relax a cluster (first steps chosen on PET-MAD-S v1.6.0, corrected to them), in our DFT code (51 atoms): 366 s on 8 vCPUs (AMD EPYC).", "PBEsol scan of a sheet's lattice constant in our DFT code (2 atoms): 5 s on 8 vCPUs (AMD EPYC).", "PBEsol relaxation of a clean slab in our DFT code, 2 runs (50 atoms): 5 to 56 s each on 16 vCPUs (AMD EPYC).", "rev-vdW-DF2 scan of a sheet's lattice constant in our DFT code (2 atoms): 8 s on 8 vCPUs (AMD EPYC).", "rev-vdW-DF2 relaxation of a clean slab in our DFT code, 2 runs (50 atoms): 7 to 63 s each on 16 vCPUs (AMD EPYC).", "r²SCAN+rVV10 single point of a clean slab, with the search for lower states, in our DFT code (50 atoms): 63 s on 16 vCPUs (AMD EPYC).", "r²SCAN+rVV10 states of a free atom in our DFT code (1 atoms): 35 s on 8 vCPUs (AMD EPYC).", "r²SCAN+rVV10 relaxation of a bulk metal in our DFT code (1 atoms): 9 s on 8 vCPUs (AMD EPYC).", "PBEsol single point of a clean slab, with the search for lower states, in our DFT code (50 atoms): 43 s on 16 vCPUs (AMD EPYC).", "PBEsol states of a free atom in our DFT code (1 atoms): 15 s on 8 vCPUs (AMD EPYC).", "PBEsol relaxation of a bulk metal in our DFT code (1 atoms): 8 s on 8 vCPUs (AMD EPYC).", "rev-vdW-DF2 single point of a clean slab, with the search for lower states, in our DFT code (50 atoms): 51 s on 16 vCPUs (AMD EPYC).", "rev-vdW-DF2 states of a free atom in our DFT code (1 atoms): 26 s on 8 vCPUs (AMD EPYC).", "rev-vdW-DF2 relaxation of a bulk metal in our DFT code (1 atoms): 8 s on 8 vCPUs (AMD EPYC)."]}